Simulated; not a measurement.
{"what": "One Cl atom of 5 eV hits bare monoclinic HfO₂(-111), along the normal, as an ion from a plasma would", "aimed_at": "point 1 of an evenly scattered sequence", "series": "Other records change one of the energy, the projectile, the angle, the aim and the surface.", "method": "Born–Oppenheimer dynamics on r²SCAN forces from plane-wave PAW DFT in VASP, at a cutoff of 400 eV, with the PAW files O_GW_new, Hf_sv_GW and Cl_h, the Γ point, Gaussian smearing of 0.08 eV and no dipole correction. Our script moved the atoms by velocity Verlet, with a varying time step. The slab was relaxed in r²SCAN, to forces of 0.03 eV/Å, and starts at rest, with no thermal or zero-point motion. The Cl arrives as a neutral atom with 5 eV far from the surface, and stands for an ion that has been neutralised on its way in. It starts spin-polarised, and the total spin is free to change. The atoms at the slab's back are on weak springs, with friction and a mass of at least 16 daltons, so that they take up the shock as a deep solid would. Atoms over 4.6 Å to the side of the first contact have a weaker friction, which takes up what would have spread sideways, unless the projectile has touched them or they're off their sites. Spin-polarised states are tried as atoms come loose. They're also tried every 70 steps while a bond is broken. If a trial's state is lower, and the atom or group that gains the moment is loose, that gets the difference back as motion, having been pulled back by too high a state. Otherwise the difference is lost. Whatever comes clear of the slab is taken out of the cell, and its energy is corrected for the rest of its way by calculating it and the slab apart. The run ends 60 fs after the last atom had 1 eV or was on its way out, or at a limit of time or steps. It goes on for up to 510 fs after the hardest collision while a halogen, or a projectile heavier than He, is driven in and most of the energy is potential, since it may then rebound. If a bond has changed, an atom other than H is over 2 Å from its place, or the slab has gained or lost an atom, it's then relaxed with its back held, which is a sudden quench.", "surface": "The slab was cut from the bulk crystal, with 3 trilayers, of which the lowest is held. Its back is bare and relaxed. For this impact it was thickened by 3.2 Å of its crystal. The cell is Hf₄₈O₉₆, over 131 Å², and 12.0 Å thick. Here only 27 atoms count as its back, and the rest are free.", "known_errors": "This is one trajectory, and no yield or mean. The first collision changes smoothly with the aim and the energy, but what leaves and what damage stays can change wholly with a shift of a few tenths of an Å, as a real surface's vibrations would bring. The surface is undamaged, where one under a plasma is soon disordered. The electrons stay in their ground state, so an ion's neutralisation energy and any heating of the electrons are left out. Along the part of its path that lies no more than 1 Å outside the slab, Lindhard and Scharff's formula puts the projectile's loss to them at 1.0 eV (20% of its energy), which is only a rough guide for so slow an atom, and ignores the slab's gap, which should lessen it. The usual cells' sizes and frictions were tested with the learned potential NEP89 and a ZBL repulsion, on 780 impacts of Ar at 25 to 75 eV on 13 surfaces, against cells of about 800 to 1,500 atoms, which for the amorphous ones were wider but no deeper. The projectile's fate was the same in 97%, and the energy that it kept differed by a mean 0.4% of the impact's. Where either cell lost an atom off its top, both lost as many in about 70%. The counts of broken bonds differed by 28% of their mean. This sort of impact hasn't been checked against measurements.", "doubts": ["Some of these results are doubtful; see the notes after them."], "depths": "Depths count down from the host's top, which is the highest atom of its own elements in the slab at rest, outside any loose molecule, and are negative above that. Bonds are judged by distance.", "first_atoms_near_the_line_of_flight_in_r²SCAN": [{"atom": "O", "depth_Å": 1.17, "off_the_line_by_Å": 0.8, "bonded_to": "3 Hf", "its_shortest_bond_Å": 2.07, "Bader_charge_e": -1.32}, {"atom": "Hf", "depth_Å": 1.18, "off_the_line_by_Å": 1.59, "bonded_to": "6 O", "its_shortest_bond_Å": 2.0, "Bader_charge_e": 2.62}, {"atom": "O", "depth_Å": 3.14, "off_the_line_by_Å": 1.78, "bonded_to": "3 Hf", "its_shortest_bond_Å": 2.0, "Bader_charge_e": -1.28}, {"atom": "O", "depth_Å": 5.07, "off_the_line_by_Å": 0.73, "bonded_to": "4 Hf", "its_shortest_bond_Å": 2.14, "Bader_charge_e": -1.36}], "outcome_in_r²SCAN": "The Cl stays, and once relaxed lies 1.0 Å above the host's top, bonded to 2 Hf (2.69 to 2.87 Å). Nothing leaves within 440 fs. Once relaxed, the slab's remaining atoms are within 0.3 Å of their places, and no bond between them is broken or new.", "the_trajectory_in_r²SCAN": {"fs": 440, "steps": 161, "the_projectile's_greatest_depth_Å": -0.16, "its_closest_approaches_Å": {"Hf": 2.08, "O": 2.05}, "greatest_kinetic_energy_of_one_of_the_slab's_atoms_eV": {"O": {"in_the_trajectory": 1.23, "from_a_head-on_collision_of_two_free_atoms": 4.29}, "Hf": {"in_the_trajectory": 0.6, "from_a_head-on_collision_of_two_free_atoms": 2.76}}, "where_the_energy_is_at_the_end_eV": {"the_motion_of_all_that_left": 0.0, "the_motion_of_all_that_stayed": 2.12, "potential_energy": 1.2, "taken_up_by_friction": 1.77, "lost_by_the_total's_error": -0.1}, "some_steps": {"columns": ["fs", "the projectile's depth, Å", "its kinetic energy, eV", "its nearest atom, Å", "the slab's kinetic energy, eV", "the potential energy, eV"], "rows": [[1.3, -2.93, 5.16, "O 3.73", 0.0, -0.16], [13.1, -2.3, 5.34, "O 3.24", 0.01, -0.36], [24.7, -1.67, 5.58, "O 2.79", 0.05, -0.64], [36.2, -1.04, 5.15, "O 2.42", 0.15, -0.33], [52.1, -0.35, 1.64, "O 2.10", 1.08, 2.24], [59.9, -0.18, 0.31, "Hf 2.08", 1.7, 2.97], [83.7, -0.35, 1.48, "O 2.56", 1.67, 1.84], [104.7, -0.65, 1.62, "O 2.77", 1.52, 1.84], [146.4, -0.92, 1.59, "O 2.83", 2.09, 1.26], [211.6, -1.12, 1.18, "Hf 2.39", 2.21, 1.37], [322.6, -2.02, 0.01, "O 2.36", 2.15, 1.92], [406.6, -1.6, 0.34, "O 2.43", 1.84, 1.34]]}}, "the_hardest_collision": {"about": "The step with the greatest force on the projectile, before anything had left. Its potential energy counts from the slab at rest and the projectile far away, and is a single point in each method on r²SCAN's structures.", "fs": 59.9, "depth_Å": -0.18, "nearest_atom": "Hf", "distance_Å": 2.08, "r²SCAN_force_eV_per_Å": 10.0, "the_projectile's_kinetic_energy_eV": 0.31, "potential_energy_eV": {"r²SCAN": 2.97, "r²SCAN+rVV10": 2.73, "PBEsol": 2.32, "RPBE": 3.62}, "the_methods'_spread": "1.30 eV, which is 26% of the impact's energy"}, "afterwards": {"about": "The slab was relaxed in r²SCAN to forces of 0.05 eV/Å, which can leave a few tenths of an eV of strain. The lasting energy is that of this slab over the untouched slab's and the free projectile's. The other methods' are single points on r²SCAN's structures.", "lasting_energy_eV (negative is downhill)": {"r²SCAN": -1.37, "r²SCAN+rVV10": -1.54, "PBEsol": -1.58, "RPBE": -0.9}, "methods_on_its_sign": "they agree", "net_moment_before_and_after_μB": [0.0, 1.0], "the_projectile's_place": "2.82 -1.42 0.97"}, "starting_structure": {"about": "36 atoms at and beneath the first contact, relaxed in r²SCAN. All places are in Cartesian Å, with x and y from the aim, and z from the host's top. The line of flight crosses x = y = 0 at z = 2.00.", "cell": [[11.87, 0.0, 0.0], [-4.945, 11.033, 0.0], [0.0, 0.0, 26.0]], "r²SCAN_gap_on_these_k-points_eV": 4.42, "atoms": ["O 0.83 2.14 0.00", "O 0.17 -5.21 0.00", "O -2.49 -2.45 -0.44", "O 3.78 1.22 -0.44", "O -1.83 4.90 -0.44", "O -1.90 1.15 -0.56", "O 3.71 -2.53 -0.56", "Hf -0.69 3.01 -0.90", "Hf -1.35 -4.34 -0.90", "Hf 4.92 -0.66 -0.90", "O -0.06 -2.66 -0.96", "O 0.60 4.69 -0.96", "O 0.72 -0.34 -1.17", "Hf -1.30 -0.92 -1.18", "Hf 1.92 1.33 -1.43", "Hf -4.34 -2.35 -1.43", "Hf 1.85 -2.13 -1.48", "Hf -3.76 1.55 -1.48", "O -3.33 -0.46 -1.97", "O 2.93 3.22 -1.97", "O 2.27 -4.14 -1.97", "O 3.08 -0.56 -2.18", "O -2.53 3.12 -2.18", "O 0.24 2.26 -2.50", "O -1.24 -1.28 -3.14", "O 1.46 -2.20 -3.54", "O -4.14 1.48 -3.54", "O 2.26 1.37 -3.76", "Hf -2.99 -0.39 -4.08", "O -1.72 1.22 -4.22", "Hf 2.77 -0.61 -4.30", "Hf 0.22 1.81 -4.49", "O -0.90 3.64 -4.62", "Hf -0.30 -2.14 -4.77", "O 0.70 -0.19 -5.07", "O -1.97 -1.20 -5.65"]}, "notes_on_the_results": {"doubts": ["The total energy rose by up to 0.11 eV (2% of the impact's energy)."]}, "run_times": ["r²SCAN relaxation in VASP (144 atoms): 2,528 s on 32 vCPUs (Intel Xeon).", "single points of a free atom or molecule in VASP, in several spin states (r²SCAN) (1 atoms): 28 s on 16 vCPUs (AMD EPYC).", "a leg of a r²SCAN trajectory in VASP, 7 runs (145 atoms): 2,740 to 8,460 s each on 32 vCPUs (AMD EPYC, Intel Xeon).", "single points in VASP (r²SCAN, r²SCAN+rVV10, PBEsol, RPBE), 3 runs (144 to 145 atoms): 798 to 1,974 s each on 32 vCPUs (AMD EPYC, Intel Xeon).", "single points of a free atom or molecule in VASP, in several spin states (r²SCAN, r²SCAN+rVV10, PBEsol, RPBE) (1 atoms): 68 s on 16 vCPUs (AMD EPYC).", "r²SCAN relaxation in VASP, after an impact (145 atoms): 3,143 s on 32 vCPUs (AMD EPYC).", "r²SCAN single point in VASP, with Bader's charges by critic2 (144 atoms): 340 s on 32 vCPUs (Intel Xeon)."]}